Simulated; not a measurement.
{"material": "Fd-3m TiW(111) [bcc (111)] on P6₃22 BaAl₂O₄(0001)", "family": "metals on semiconductors and insulators", "design": {"substrate": "BaAl2O4", "film": "TiW", "fit": 1}, "method": "One abrupt interface between two stoichiometric slabs in vacuum, at 0 K, with the film strained to the substrate. Indices are on the axes of each space group's standard setting. Each crystal was relaxed beforehand in r²SCAN+rVV10 in VASP. The learned potential PET-MAD ranked its faces and endings, and with D3 chose the arrangement, and but for magnetic metals and some other magnets set the film's thinning and inner displacements and each slab's far face, which DFT holds as they are. r²SCAN+rVV10 in our DFT code (PAW, 480 eV, dipole correction) relaxed up to 6 Å on each side of the interface, and the same atoms of each slab alone, for up to three pairs of endings. The values are those of the pair with the highest work of separation less the cost of its two cuts, which is the potential's less what the bare slabs gain in DFT. That pair's bare film is then compared, by its shape, with a table, made once beforehand, of the substrates that this library's calculations relaxed for the same cut of its face. Here the most like of them lies clearly above the lowest in a cell that tiles this one, of those with no more paired anions. So the film is also started from that lowest slab, strained to fit, and relaxed and run in the same way as the search's. It ends 0.20 J/m² lower, so the work of separation, the film's bare levels and the dipole are that film's. Band edges are those of the unstrained bulk crystals in HSE06, plus any spin–orbit shift, lined up by the atoms' potentials in each slab's middle, and followed to the interface along any field there. The spin–orbit shifts of BaAl₂O₄ are from r²SCAN in VASP.", "check_against_measurements": {"summary": "The barriers were compared with published measurements on 249 pairs, whatever face was measured and with a pair's two barriers related by its measured gap, and were 0.45 eV off for electrons and 0.53 for holes (root mean square), with the largest misses on wide gaps. Their differences between two substrates under one metal beat predicting none, though for electrons only narrowly without the gaps of over 5 eV, but those between two metals on one substrate didn't: they were 0.44 eV off against 0.38, though 70% of those measured at 0.2 eV or more had the right sign. The works were compared with those of 62 pairs, mostly from liquid drops on ceramics or glass and then raised by 28% (the median by which the solid metals' calculated surface energies exceed their liquids' measured surface tensions), and were 0.76 J/m² too high on average, most of all on nitrides, SiC and diamond, and their differences were worse than predicting none (1.04 against 0.54 J/m²). The dipole is unchecked. Where two metals' barriers were calculated to differ by 0.65 eV or more, the measured difference was typically a third of that, so a ranking of metals is the calculation's, and may not hold in real contacts. The 25 electron barriers that were calculated at 0.6 eV or less, with 1.5 eV or more for holes, were 0.5 eV too low on average. About a fifth of the library was added after this comparison: most of its magnets, ordered alloys and semimetals, every crystal of over 24 atoms, and those with Pr, Nd or a noble gas. Eleven electron barriers with those metals, seven of them Cr's, were then 0.77 eV off, or 0.43 without Cr on BN, which was 2.2 eV too low. Three more were stopped unfinished.", "properties": {"electron barrier": {"bar": "missed, with an error in a change of substrate of 0.63 eV, against a bar of 0.40 and 1.31 for predicting no change", "least_change_taken_as_resolved": "0.65 eV"}, "hole barrier": {"bar": "missed, with an error in a change of substrate of 0.80 eV, against a bar of 0.40 and 1.71 for predicting no change", "least_change_taken_as_resolved": "0.8 eV"}}, "failed": {"a barrier's change between two metals on one substrate": "an error of 0.44 eV, against a bar of 0.40 and 0.38 for predicting no change", "work of separation": "an error in a change of 1.04 J/m², against a bar of 0.45 and 0.54 for predicting no change"}}, "known_limit": "Against measurements of liquid metals on crystals with a gap, this method's works of separation did worse than predicting no change. They are those of ideal, clean faces, and can be many times the measured ones, above all on diamond, SiC and nitrides.", "warnings": ["Under this face, TiW's ordered cell has planes with unlike shares of Ti and W, where a random alloy's are alike. So its bare levels and the values belong to this ordering and ending, and needn't be the alloy's.", "TiW is a small ordered cell, which stands for a crystal whose mixed atoms are usually disordered.", "Nothing tests how far the two crystals would react in time, or whether this interface could be grown. Other faces, endings or oxygen contents can give very different values."], "caution": "Some of these results are doubtful; see the notes after them.", "substrate": {"formula": "BaAl2O4", "space_group": "P6_322", "lattice_lengths_A": [5.183, 5.183, 8.867], "face": "(0001)", "cells_in_the_ending": 1, "outer_planes_before_relaxing": "Al, O₃ at 0.5 Å, Al at 1.0 Å, BaO at 2.7 Å", "on_the_relaxed_bare_face": "each element's outermost atom lies at a depth of 0.0 Å for Al, 0.2 Å for O and 2.4 Å for Ba", "hse06_gap_eV": 5.63, "r2scan_rvv10_gap_without_spin_orbit_coupling_eV": 4.43, "spin_orbit_coupling_included": true, "bare_ionisation_energy_eV": 7.17, "bare_electron_affinity_eV": 1.54}, "film": {"formula": "TiW", "space_group": "Fd-3m", "lattice_lengths_A": [6.341, 6.341, 6.341], "face": "(111)", "cells_in_the_ending": 1, "outer_planes_before_relaxing": "Ti, Ti at 0.9 Å, W at 1.8 Å, W at 2.7 Å", "on_the_relaxed_bare_face": "each element's outermost atom lies at a depth of 0.0 Å for Ti and 2.3 Å for W", "note": "The lattice lengths are the unstrained crystal's, and the bare levels the strained film's.", "bare_work_function_eV": 3.49}, "fit": "4 cells of TiW(111) on 3 of BaAl₂O₄(0001), with [01-1] along [1-100], in 69.8 Å² and 169 atoms; the film is strained by +0.1% and +0.1% in the plane and −0.1% along its normal", "values": {"electron_barrier_eV": 0.81, "hole_barrier_eV": 4.83, "work_of_separation_J_per_m2": 2.45, "shortest_distance_across_A": 1.97, "interface_dipole_eV": 1.14}, "standard_errors": {"work_of_separation_J_per_m2": 0.07, "shortest_distance_across_A": 0.01, "interface_dipole_eV": 0.12}, "definitions": {"electron_barrier_eV": "The substrate's conduction edge less the Fermi level.", "hole_barrier_eV": "The Fermi level less the substrate's valence edge.", "work_of_separation_J_per_m2": "The energy to part the interface into two relaxed slabs, with the film still strained.", "shortest_distance_across_A": "The shortest distance between an atom of the substrate and one of the film.", "interface_dipole_eV": "How far joining raises the film's levels against the substrate's, from where a common vacuum level puts them.", "standard_errors": "Rough allowances for tied endings or joined cells, a field in a slab, charge in r²SCAN's bands or a semimetal's gap on the k-mesh. They aren't statistical, and leave out the method's own error."}, "search": ["the learned potential PET-MAD, with D3's dispersion, relaxed 96 placings of 6 pairs of endings, and has a work of separation of 2.69 J/m² for this one, against its own bare slabs", "BaAl₂O₄ ends, before relaxing and in one cell of its face, in Al, O₃ at 0.5 Å, Al at 1.0 Å, BaO at 2.7 Å", "TiW ends, before relaxing and in one cell of its face, in Ti, Ti at 0.9 Å, W at 1.8 Å, W at 2.7 Å", "TiW's indices are on its ordered cell's axes, and its (111) is the (111) face of its parent bcc"], "other_endings": ["with TiW ending in Ti, W at 0.9 Å, W at 1.8 Å, Ti at 2.7 Å, the search's own cells rank 0.12 J/m² behind in the same DFT, and that pair was taken no further", "with BaAl₂O₄ ending in BaO, Al at 1.7 Å, O₃ at 2.2 Å, Al at 2.7 Å and TiW ending in Ti, W at 0.9 Å, W at 1.8 Å, Ti at 2.7 Å, the search's own cells rank 0.79 J/m² behind in the same DFT, and that pair was taken no further", "another pair of endings ties with the first, in this ranking or in the potential's alone, so its values could have come first"], "bonding": "shortest distance across 1.97 Å (Ti–O, the film's atom first); contacts within 1.17 times their covalent radii and 0.7 Å of both atoms' shortest: Ti–O 11.5 per nm² at 1.97–2.26 Å, Ti–Al 8.6 per nm² at 2.60–2.86 Å, W–Al 1.4 per nm² at 2.76 Å", "structure": {"cell_A": [[0.0, 8.978, 0.0], [-7.775, -4.489, 0.0], [0.0, 0.0, 50.4]], "symbols": "Ba O Al O O O Al Ba O Al O O O Al Ba O Al O O O Al Ba O Al O O O Al Ba O Al O O O Al Ba O Al O O O Al Ba O Al O O O Al Ba O Al O O O Al Ba O Al O O O Al Ba O Al O O O Al Ba O Al O O O Al Ba O Al O O O Al Ba O Al O O O Al Ba O Al O O O Al Ba O Al O O O Al W W Ti Ti W W Ti Ti W W Ti Ti W W Ti Ti W W Ti Ti W W Ti Ti W W Ti Ti W W Ti Ti W W Ti Ti W W Ti Ti W W Ti Ti W W Ti Ti W W Ti Ti W W Ti Ti W W Ti Ti W W Ti Ti", "substrate_atoms": 105, "positions_from_the_learned_potential_A": [[-5.19, -0.0, 7.77], [-2.58, 1.5, 7.51], [-2.59, 1.5, 9.24], [-6.87, 2.91, 9.82], [-4.27, 1.58, 9.81], [-4.42, 4.5, 9.82], [-5.18, 2.99, 10.3], [-5.18, 0.0, 12.04], [-5.18, 2.99, 12.04], [-5.18, 2.99, 13.78], [-5.95, 4.49, 14.26], [-6.09, 1.58, 14.26], [-3.5, 2.91, 14.26], [-2.59, 1.5, 14.73], [-5.18, -0.0, 16.47], [-2.59, 1.5, 16.47], [-2.59, 1.5, 18.21], [-6.86, 2.91, 18.69], [-4.27, 1.58, 18.69], [-4.41, 4.49, 18.69], [-5.18, 2.99, 19.17], [-5.18, -0.0, 20.91], [-5.18, 2.99, 20.91], [-5.18, 2.99, 22.65], [-5.95, 4.49, 23.12], [-6.09, 1.58, 23.12], [-3.5, 2.91, 23.12], [-2.62, 1.51, 23.63], [-5.21, -0.02, 25.2], [-2.89, 1.55, 25.41], [-2.75, 1.79, 27.13], [-6.6, 3.02, 27.01], [-4.13, 2.08, 28.28], [-4.74, 4.79, 28.26], [-5.68, 3.19, 28.47], [-0.0, -0.0, 7.77], [-5.18, 5.98, 7.51], [-5.18, -2.99, 9.24], [-1.69, 2.91, 9.82], [-6.86, -2.91, 9.81], [-7.01, 0.01, 9.82], [-0.0, 2.99, 10.3], [-0.0, 0.0, 12.04], [-7.77, -1.5, 12.04], [-7.78, -1.5, 13.78], [-0.77, 4.49, 14.26], [-0.91, 1.58, 14.26], [-6.09, -1.58, 14.26], [-5.18, -2.99, 14.73], [0.0, 0.0, 16.47], [-5.18, -2.99, 16.47], [-5.18, -2.99, 18.21], [-1.68, 2.91, 18.69], [-6.86, -2.91, 18.69], [-7.01, -0.0, 18.69], [-7.78, -1.5, 19.17], [0.0, 0.0, 20.91], [-7.78, -1.5, 20.91], [-7.78, -1.5, 22.65], [-0.77, 4.49, 23.12], [-0.91, 1.58, 23.12], [-6.09, -1.58, 23.12], [-5.17, 5.98, 23.64], [-0.03, 0.16, 25.29], [-5.04, 5.96, 25.44], [-5.22, -2.79, 27.19], [-1.9, 3.32, 27.37], [-6.95, -2.46, 27.28], [-7.36, 0.36, 27.83], [-0.23, 3.19, 28.08], [-2.6, 4.49, 7.77], [-7.77, 1.5, 7.51], [-0.0, 5.99, 9.24], [-4.28, -1.58, 9.82], [-1.68, 6.07, 9.81], [-1.82, 0.01, 9.82], [-2.59, -1.5, 10.3], [-2.59, 4.49, 12.04], [-2.59, 7.48, 12.04], [-2.59, 7.48, 13.78], [-3.36, -0.0, 14.26], [-3.5, 6.07, 14.26], [-0.91, 7.4, 14.26], [-0.0, 5.99, 14.73], [-2.59, 4.49, 16.47], [-0.0, 5.99, 16.47], [-0.0, 5.99, 18.21], [-4.27, -1.58, 18.69], [-1.68, 6.07, 18.69], [-1.82, -0.0, 18.69], [-2.59, 7.48, 19.17], [-2.59, 4.49, 20.91], [-2.59, 7.48, 20.91], [-2.59, 7.48, 22.65], [-3.36, -0.0, 23.12], [-3.5, 6.07, 23.12], [-0.91, 7.4, 23.12], [-7.76, 1.48, 23.57], [-2.53, 4.63, 25.14], [-7.55, 1.04, 25.24], [-7.75, 1.73, 26.79], [-4.08, -1.46, 27.69], [-1.59, 6.85, 26.51], [-1.71, 0.47, 27.62], [-2.23, -1.24, 27.84], [-3.67, 3.07, 42.89], [-2.37, 5.32, 42.18], [-4.96, 5.32, 41.5], [-3.67, 3.07, 40.42], [-2.38, 5.32, 39.53], [-4.97, 5.32, 38.63], [-3.67, 3.08, 37.72], [-2.38, 5.32, 36.81], [-4.97, 5.32, 35.89], [-3.67, 3.08, 34.98], [-2.4, 5.31, 34.08], [-5.0, 5.3, 33.11], [-3.65, 3.11, 32.18], [-2.41, 5.31, 31.42], [-5.02, 5.27, 30.31], [-2.95, 3.65, 29.27], [-7.56, -3.66, 42.89], [-6.26, -1.42, 42.18], [-1.08, 3.07, 41.5], [-7.56, -3.66, 40.42], [-6.26, -1.42, 39.53], [-1.08, 3.07, 38.63], [-7.56, -3.66, 37.72], [-6.26, -1.41, 36.81], [-1.08, 3.08, 35.89], [-7.56, -3.66, 34.98], [-6.24, -1.4, 34.06], [-1.07, 3.05, 33.24], [-7.56, -3.69, 32.19], [-6.23, -1.38, 31.32], [-0.99, 3.02, 30.73], [-0.6, 0.68, 29.35], [-3.67, -1.42, 42.89], [-2.37, 0.83, 42.18], [-4.96, 0.83, 41.5], [-3.67, -1.41, 40.42], [-2.38, 0.83, 39.53], [-4.97, 0.83, 38.63], [-3.67, -1.41, 37.72], [-2.38, 0.83, 36.81], [-4.97, 0.83, 35.89], [-3.67, -1.41, 34.98], [-2.39, 0.83, 34.1], [-4.95, 0.87, 33.08], [-3.7, -1.41, 32.3], [-2.36, 0.78, 31.42], [-4.65, 1.21, 30.19], [-4.01, -1.35, 29.72], [-7.56, 0.83, 42.89], [-6.26, 3.07, 42.18], [-1.08, 7.56, 41.5], [-7.56, 0.83, 40.42], [-6.26, 3.07, 39.53], [-1.08, 7.56, 38.63], [-7.56, 0.83, 37.72], [-6.26, 3.08, 36.81], [-1.08, 7.57, 35.89], [-7.56, 0.83, 34.98], [-6.25, 3.07, 34.05], [-1.07, 7.58, 33.17], [-7.55, 0.86, 32.32], [-6.28, 3.1, 31.2], [-1.21, 7.45, 30.47], [-7.39, 0.75, 29.75]], "relaxed_positions_A": [[-5.19, -0.0, 7.77], [-2.58, 1.5, 7.51], [-2.59, 1.5, 9.24], [-6.87, 2.91, 9.82], [-4.27, 1.58, 9.81], [-4.42, 4.5, 9.82], [-5.18, 2.99, 10.3], [-5.18, 0.0, 12.04], [-5.18, 2.99, 12.04], [-5.18, 2.99, 13.78], [-5.95, 4.49, 14.26], [-6.09, 1.58, 14.26], [-3.5, 2.91, 14.26], [-2.59, 1.5, 14.73], [-5.18, 0.0, 16.47], [-2.59, 1.5, 16.47], [-2.59, 1.5, 18.21], [-6.86, 2.91, 18.69], [-4.27, 1.58, 18.69], [-4.41, 4.49, 18.69], [-5.18, 2.99, 19.17], [-5.18, 0.0, 20.91], [-5.18, 2.99, 20.91], [-5.18, 2.99, 22.65], [-5.95, 4.49, 23.12], [-6.09, 1.58, 23.12], [-3.5, 2.91, 23.12], [-2.62, 1.51, 23.64], [-5.2, -0.02, 25.27], [-2.87, 1.54, 25.41], [-2.7, 1.78, 27.14], [-6.57, 3.01, 26.98], [-4.12, 2.1, 28.22], [-4.73, 4.79, 28.24], [-5.7, 3.2, 28.48], [-0.0, -0.0, 7.77], [-5.18, 5.98, 7.51], [-5.18, -2.99, 9.24], [-1.69, 2.91, 9.82], [-6.86, -2.91, 9.81], [-7.01, 0.01, 9.82], [-0.0, 2.99, 10.3], [-0.0, 0.0, 12.04], [-7.77, -1.5, 12.04], [-7.78, -1.5, 13.78], [-0.77, 4.49, 14.26], [-0.91, 1.58, 14.26], [-6.09, -1.58, 14.26], [-5.18, -2.99, 14.73], [0.0, 0.0, 16.47], [-5.18, -2.99, 16.47], [-5.18, -2.99, 18.21], [-1.68, 2.91, 18.69], [-6.86, -2.91, 18.69], [-7.01, 0.0, 18.69], [-7.78, -1.5, 19.17], [0.0, 0.0, 20.91], [-7.78, -1.5, 20.91], [-7.78, -1.5, 22.65], [-0.77, 4.49, 23.12], [-0.91, 1.58, 23.12], [-6.09, -1.58, 23.12], [-5.17, 5.98, 23.65], [-0.02, 0.17, 25.35], [-5.02, 5.95, 25.44], [-5.21, -2.79, 27.2], [-1.86, 3.33, 27.33], [-6.94, -2.44, 27.25], [-7.3, 0.36, 27.83], [-0.2, 3.18, 28.13], [-2.6, 4.49, 7.77], [-7.77, 1.5, 7.51], [0.0, 5.99, 9.24], [-4.28, -1.58, 9.82], [-1.68, 6.07, 9.81], [-1.82, 0.01, 9.82], [-2.59, -1.5, 10.3], [-2.59, 4.49, 12.04], [-2.59, 7.48, 12.04], [-2.59, 7.48, 13.78], [-3.36, 0.0, 14.26], [-3.5, 6.07, 14.26], [-0.91, 7.4, 14.26], [0.0, 5.99, 14.73], [-2.59, 4.49, 16.47], [0.0, 5.99, 16.47], [0.0, 5.99, 18.21], [-4.27, -1.58, 18.69], [-1.68, 6.07, 18.69], [-1.82, 0.0, 18.69], [-2.59, 7.48, 19.17], [-2.59, 4.49, 20.91], [-2.59, 7.48, 20.91], [-2.59, 7.48, 22.65], [-3.36, 0.0, 23.12], [-3.5, 6.07, 23.12], [-0.91, 7.4, 23.12], [-7.75, 1.48, 23.58], [-2.53, 4.64, 25.18], [-7.55, 1.03, 25.25], [-7.74, 1.72, 26.81], [-4.08, -1.45, 27.69], [-1.58, 6.82, 26.56], [-1.68, 0.44, 27.6], [-2.22, -1.27, 27.91], [-3.71, 3.05, 42.89], [-2.41, 5.3, 42.18], [-5.01, 5.3, 41.5], [-3.72, 3.06, 40.42], [-2.42, 5.3, 39.53], [-5.01, 5.3, 38.63], [-3.72, 3.06, 37.72], [-2.42, 5.3, 36.81], [-5.01, 5.3, 35.89], [-3.72, 3.06, 34.98], [-2.44, 5.3, 34.09], [-5.04, 5.32, 33.13], [-3.68, 3.15, 32.16], [-2.43, 5.32, 31.39], [-5.05, 5.28, 30.32], [-2.94, 3.77, 29.18], [-7.6, -3.68, 42.89], [-6.3, -1.43, 42.18], [-1.12, 3.06, 41.5], [-7.6, -3.68, 40.42], [-6.31, -1.43, 39.53], [-1.13, 3.06, 38.63], [-7.6, -3.68, 37.72], [-6.31, -1.43, 36.81], [-1.13, 3.06, 35.89], [-7.6, -3.68, 34.98], [-6.29, -1.42, 34.0], [-1.11, 3.06, 33.26], [-7.59, -3.71, 32.18], [-6.24, -1.38, 31.3], [-1.01, 3.04, 30.76], [-0.59, 0.62, 29.38], [-3.71, -1.44, 42.89], [-2.41, 0.81, 42.18], [-5.01, 0.81, 41.5], [-3.72, -1.43, 40.42], [-2.42, 0.81, 39.53], [-5.01, 0.81, 38.63], [-3.72, -1.43, 37.72], [-2.42, 0.81, 36.81], [-5.01, 0.81, 35.89], [-3.72, -1.43, 34.98], [-2.4, 0.82, 34.07], [-4.97, 0.89, 33.09], [-3.72, -1.41, 32.32], [-2.38, 0.79, 31.41], [-4.55, 1.28, 30.11], [-4.08, -1.34, 29.73], [-7.6, 0.81, 42.89], [-6.3, 3.05, 42.18], [-1.12, 7.54, 41.5], [-7.6, 0.81, 40.42], [-6.31, 3.06, 39.53], [-1.13, 7.54, 38.63], [-7.6, 0.81, 37.72], [-6.31, 3.06, 36.81], [-1.13, 7.55, 35.89], [-7.6, 0.81, 34.98], [-6.29, 3.08, 34.01], [-1.1, 7.57, 33.22], [-7.57, 0.87, 32.33], [-6.29, 3.1, 31.18], [-1.23, 7.43, 30.55], [-7.28, 0.73, 29.76]], "largest_force_eV_per_A": 0.02}, "notes_on_the_results": {"warnings": ["The joined cell has rearranged, moving an atom of O in BaAl₂O₄ by 1.3 Å, and another search could end elsewhere.", "Alone, the slab of TiW has rearranged, moving an atom of Ti by 2.8 Å. Its bare levels are that slab's, and the work is measured against it.", "The joined cell is the search's own, and wasn't started again from the lower bare film, so it may not be the lowest. A lower one would have a higher work, and could have another line-up and dipole.", "The comparison with measurements had each search's own bare slabs and joined cell, so it doesn't test a work that is found this way."]}, "run_times": ["structure search with the learned potential PET-MAD and D3 (169 atoms): 488 s on 16 vCPUs (AMD EPYC).", "r²SCAN+rVV10 potentials and edges of a bulk crystal in our DFT code (14 atoms): 6 s on 16 vCPUs (AMD EPYC).", "HSE06 band edges of a bulk crystal in our DFT code (14 atoms): 11 s on 16 vCPUs (AMD EPYC).", "r²SCAN+rVV10 relaxation of a slab in our DFT code, 7 runs (64 to 169 atoms): 36 to 836 s each on 16 vCPUs (AMD EPYC, Intel Xeon).", "r²SCAN+rVV10 single point of a slab in our DFT code, 7 runs (64 to 169 atoms): 28 to 607 s each on 16 vCPUs (AMD EPYC).", "r²SCAN+rVV10 relaxation of the film that starts from the table's slab in our DFT code (64 atoms): 69 s on 16 vCPUs (Intel Xeon).", "r²SCAN+rVV10 single point of the film that starts from the table's slab in our DFT code (64 atoms): 261 s on 16 vCPUs (Intel Xeon).", "HSE06 band edges of BaAl₂O₄, at listed points and over the zone, in our DFT code (14 atoms): 23 s on 16 vCPUs (AMD EPYC)."]}